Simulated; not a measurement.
{"formula": "LaZn3P3", "space_group": "Pnma", "property": "Bader charges", "method": {"name": "r²SCAN, with Bader's analysis of the density", "program": "our DFT code", "known_error": "In our tests on over 100 crystals, our DFT code's and VASP's mean charges of an element differed by 0.01 e in the median, and by about 0.3 e at most, in perchlorates, where our DFT code's match a calculation with all the electrons."}, "notes": ["Sites are numbered by element in the order of the structure's list, and are given only where an element's atoms differ by 0.05 e or more.", "A Bader charge is not an oxidation state: in a salt it's usually smaller, and in an alloy it also counts how the atoms share the space.", "Our own script averages the atoms' charges, and gives any maximum of the density on a bond between two like atoms of a non-metal or metalloid to those atoms."], "caution": "The crystal's structure or ground state is in some doubt; see the notes after the results.", "structure": {"cell": {"a": 12.206, "b": 3.972, "c": 11.276}, "sites": [["La", "4c", 0.1597, 0.25, 0.0624], ["Zn", "4c", 0.052, 0.25, 0.7647], ["Zn", "4c", 0.2193, 0.25, 0.3487], ["Zn", "4c", 0.4319, 0.25, 0.965], ["P", "4c", 0.1361, 0.25, 0.5652], ["P", "4c", 0.3557, 0.25, 0.7658], ["P", "4c", 0.4111, 0.25, 0.3796]], "relaxed_in": "r²SCAN", "starting_structure": "a guess, made by putting other elements into another crystal's structure, and relaxing or resizing it with learned potentials"}, "values": {"mean_charges_e": {"La": 1.74, "Zn": 0.62, "P": -1.2}, "charges_of_unlike_sites_e": {"Zn1": 0.67, "Zn2": 0.57, "Zn3": 0.62, "P1": -1.16, "P2": -1.16, "P3": -1.28}, "mean_basin_volumes_Å3": {"La": 21.4, "Zn": 13.7, "P": 24.8}}, "ground_state": {"method": "r²SCAN", "program": "our DFT code", "energy_above_hull_meV_per_atom": 0, "magnetic_order": "none"}, "notes_on_the_results": {"notes": ["The remaining notes are on the crystal's structure and ground state.", "In r²SCAN, a gap as narrow as this crystal's is often half the real one, or less."]}, "run_times": {"this_property": ["Our DFT code, r²SCAN single point with Bader charges (28 atoms, 84 k-points): 25 s on 16 vCPUs (AMD EPYC)."]}}